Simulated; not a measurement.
{"series": "Ti in place of W at the dislocations of W", "what_changes": "the dislocation", "about": "These values are gathered from the members' own records, and the series may have further members that aren't given here. A pair of members is compared in the methods that have both. The methods disagree on it if two put it in opposite orders, each by more than any stated margin, and it's otherwise too close to tell if one is within that margin. Signs are counted likewise. A percentage is null where the mean size is within the margin. Agreement between methods doesn't show that they're right.", "quantities": [{"quantity": "the binding energy at the best place found, in eV (positive for attraction)", "methods_and_checks": ["Plane-wave PAW DFT, on periodic arrays of dislocations 1 to 4 nm apart. PBEsol relaxed the structures, or RPBE those of Fe, Co and Ni, and the other methods are single points. This kind of calculation narrowly missed its check against measurements. r²SCAN gave 9 of 13 bindings within a factor of 1.5 (median error 18%), while H in Al, N in Fe, O in Ta and Ag in Al were 36 to 70% too weak. Differences between like cases had 13 of 16 signs right, but a median error of 53%, where 50% was allowed. That covers only the hosts Al, Fe, Ni, Cu, Ag, Ta and W."], "members": [{"member": "1/2⟨111⟩ 71° mixed dislocation", "PBEsol": 0.11, "r²SCAN": 0.18, "RPBE": 0.16}, {"member": "1/2⟨111⟩ edge dislocation", "PBEsol": 0.21, "r²SCAN": 0.35, "RPBE": 0.29}, {"member": "1/2⟨111⟩ screw dislocation", "note": "Its record lists doubts.", "PBEsol": 0.0, "r²SCAN": 0.03, "RPBE": 0.01}, {"member": "⟨100⟩ edge dislocation", "PBEsol": 0.22, "r²SCAN": 0.28, "RPBE": 0.25}], "agreement": {"margin": 0.03, "all methods": {"on_each_member's_sign": {"agree": 3, "disagree": 0, "too_close_to_tell": 1}, "on_each_pair's_order": {"agree": 5, "disagree": 0, "too_close_to_tell": 1}}, "r²SCAN against PBEsol": {"on_each_member's_sign": {"agree": 3, "disagree": 0, "too_close_to_tell": 1}, "on_each_pair's_order": {"agree": 5, "disagree": 0, "too_close_to_tell": 1}, "mean_difference": 0.075, "mean_absolute_difference_as_percent_of_the_mean_size": 55.6, "mean_absolute_difference_in_changes_between_members_as_percent_of_their_mean_size": 44.7}, "RPBE against PBEsol": {"on_each_member's_sign": {"agree": 3, "disagree": 0, "too_close_to_tell": 1}, "on_each_pair's_order": {"agree": 5, "disagree": 0, "too_close_to_tell": 1}, "mean_difference": 0.0425, "mean_absolute_difference_as_percent_of_the_mean_size": 31.5, "mean_absolute_difference_in_changes_between_members_as_percent_of_their_mean_size": 30.3}}}]}